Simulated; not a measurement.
{"material": "Fm-3m Cs₂PbCl₆(110) on C2/m BiSe₂(100)", "family": "junctions of semiconductors and insulators", "design": {"substrate": "BiSe2", "film": "Cs2PbCl6", "fit": 1}, "method": "One abrupt interface between two stoichiometric slabs in vacuum, at 0 K, with the film strained to the substrate. Indices are on the axes of each space group's standard setting. Each crystal was relaxed beforehand in r²SCAN+rVV10 in VASP. The learned potential PET-MAD ranked its faces and endings, and with D3 chose the arrangement, and but for magnetic metals and some other magnets set the film's thinning and inner displacements and each slab's far face, which DFT holds as they are. r²SCAN+rVV10 in our DFT code (PAW, 480 eV, dipole correction) relaxed up to 6 Å on each side of the interface, and the same atoms of each slab alone, for up to three pairs of endings. The values are those of the pair with the highest work of separation less the cost of its two cuts, which is the potential's less what the bare slabs gain in DFT. Band edges are those of the unstrained bulk crystals in HSE06, plus any spin–orbit shift, lined up by the atoms' potentials in each slab's middle, and followed to the interface along any field there. The spin–orbit shifts of BiSe₂ and Cs₂PbCl₆ are HSE06's own, on that build. They're how far the whole zone's edges move, against the mean potential, when the coupling is turned on.", "check_against_measurements": {"summary": "The valence offsets were compared with published measurements on 103 pairs, whatever face was measured, and the conduction offsets on 40, many of them derived from measured gaps. They were 0.91 and 0.93 eV off (root mean square). Half of the valence offsets were within 0.38 eV, but 19 missed by over 1 eV, and the worst by 3.9 eV. Sorted afterwards, those with a face that is said to be made neutral by a partly filled plane, or with a warning of a field, did no better than predicting no change, and those with a gap of over 6 eV were about 1.2 eV off. The work and the dipole are unchecked. About a fifth of the library was added after this comparison: most of its magnets, ordered alloys and semimetals, every crystal of over 24 atoms, and those with Pr, Nd or a noble gas.", "properties": {"valence offset": {"bar": "missed, with a mean error in a change of 0.92 eV, against a bar of 0.35 and 1.76 for predicting no change", "least_change_taken_as_resolved": "0.95 eV"}, "conduction offset": {"bar": "missed, with a mean error in a change of 0.70 eV, against a bar of 0.35 and 1.42 for predicting no change", "least_change_taken_as_resolved": "0.95 eV"}}}, "known_limit": "Our DFT code often warns that a k-mesh, which is shifted off Γ, lacks the crystal's symmetry. For 107 bulk crystals with that warning, the HSE06 gaps were within 0.1 eV of VASP's. Its effect on the slabs is untested.", "warnings": ["Nothing tests how far the two crystals would react in time, or whether this interface could be grown. Other faces, endings or oxygen contents can give very different values."], "caution": "Some of these results are doubtful; see the notes after them.", "substrate": {"formula": "BiSe2", "space_group": "C2/m", "lattice_lengths_A": [16.756, 4.162, 12.138], "face": "(100)", "cells_in_the_ending": 1, "outer_planes_before_relaxing": "BiSe, Se at 0.7 Å, Bi at 1.3 Å, Se at 1.7 Å", "on_the_relaxed_bare_face": "each element's outermost atom lies at a depth of 0.0 Å for Se and 1.0 Å for Bi", "hse06_gap_eV": 0.7, "r2scan_rvv10_gap_without_spin_orbit_coupling_eV": 1.05, "spin_orbit_coupling_included": true, "bare_ionisation_energy_eV": 5.54, "bare_electron_affinity_eV": 4.84}, "film": {"formula": "Cs2PbCl6", "space_group": "Fm-3m", "lattice_lengths_A": [10.377, 10.377, 10.377], "face": "(110)", "cells_in_the_ending": 1, "outer_planes_before_relaxing": "Cl₂, Cs₂PbCl₂ at 1.8 Å (the cut goes through a plane of Cl₄, and leaves it partly filled, with Cl₂)", "on_the_relaxed_bare_face": "each element's outermost atom lies at a depth of 0.0 Å for Cl, 1.7 Å for Pb and 1.9 Å for Cs", "note": "The lattice lengths are the unstrained crystal's, and the bare levels the strained film's.", "hse06_gap_eV": 2.43, "r2scan_rvv10_gap_without_spin_orbit_coupling_eV": 1.59, "spin_orbit_coupling_included": true, "bare_ionisation_energy_eV": 8.28, "bare_electron_affinity_eV": 5.85}, "fit": "2 cells of Cs₂PbCl₆(110) on 3 of BiSe₂(100), with [1-12] along [010], in 151.6 Å² and 234 atoms; the film is strained by +1.3% and −1.8% in the plane and +0.6% along its normal", "values": {"valence_offset_eV": -2.06, "conduction_offset_eV": -0.33, "work_of_separation_J_per_m2": 0.53, "shortest_distance_across_A": 2.59, "interface_dipole_eV": 0.69, "alignment": "staggered (type II), with the lower conduction edge in Cs₂PbCl₆ and the higher valence edge in BiSe₂"}, "standard_errors": {"valence_offset_eV": 0.2, "conduction_offset_eV": 0.2, "interface_dipole_eV": 0.2}, "definitions": {"valence_offset_eV": "The film's valence edge less the substrate's.", "conduction_offset_eV": "The film's conduction edge less the substrate's.", "work_of_separation_J_per_m2": "The energy to part the interface into two relaxed slabs, with the film still strained.", "shortest_distance_across_A": "The shortest distance between an atom of the substrate and one of the film.", "interface_dipole_eV": "How far joining raises the film's levels against the substrate's, from where a common vacuum level puts them.", "standard_errors": "Rough allowances for tied endings, a field in a slab, charge in r²SCAN's bands or a semimetal's gap on the k-mesh. They aren't statistical, and leave out the method's own error."}, "search": ["the learned potential PET-MAD, with D3's dispersion, relaxed 32 placings, and has a work of separation of 0.64 J/m² for this one", "BiSe₂ ends, before relaxing and in one cell of its face, in BiSe, Se at 0.7 Å, Bi at 1.3 Å, Se at 1.7 Å", "Cs₂PbCl₆ ends, before relaxing and in one cell of its face, in Cl₂, Cs₂PbCl₂ at 1.8 Å (the cut goes through a plane of Cl₄, and leaves it partly filled, with Cl₂)"], "other_endings": [], "bonding": "shortest distance across 2.59 Å (Cl–Bi, the film's atom first); contacts within 1.17 times their covalent radii and 0.7 Å of both atoms' shortest: Cl–Bi 4.0 per nm² at 2.59–2.92 Å, Cs–Se 0.7 per nm² at 3.73 Å", "structure": {"cell_A": [[-12.487, 0.0, 0.0], [-4.162, -12.138, 0.0], [0.0, 0.0, 60.48]], "symbols": "Se Bi Se Bi Se Se Se Se Bi Se Bi Se Se Bi Se Bi Se Se Se Se Bi Se Bi Se Se Bi Se Bi Se Se Se Se Bi Se Bi Se Se Bi Se Bi Se Se Se Se Bi Se Bi Se Se Bi Se Bi Se Se Se Se Bi Se Bi Se Se Bi Se Bi Se Se Se Se Bi Se Bi Se Se Bi Se Bi Se Se Se Se Bi Se Bi Se Se Bi Se Bi Se Se Se Se Bi Se Bi Se Se Bi Se Bi Se Se Se Se Bi Se Bi Se Se Bi Se Bi Se Se Se Se Bi Se Bi Se Se Bi Se Bi Se Se Se Se Bi Se Bi Se Se Bi Se Bi Se Se Se Se Bi Se Bi Se Cl Cl Cs Cs Pb Cl Cl Cl Cl Cl Cl Cs Cs Pb Cl Cl Cl Cl Cl Cl Cs Cs Pb Cl Cl Cl Cl Cl Cl Cs Cs Pb Cl Cl Cl Cl Cl Cl Cs Cs Pb Cl Cl Cl Cl Cl Cl Cs Cs Pb Cl Cl Cl Cl Cl Cl Cs Cs Pb Cl Cl Cl Cl Cl Cl Cs Cs Pb Cl Cl Cl Cl Cl Cl Cs Cs Pb Cl Cl Cl Cl Cl Cl Cs Cs Pb Cl Cl Cl Cl", "substrate_atoms": 144, "positions_from_the_learned_potential_A": [[-12.47, -11.64, 7.22], [-10.93, -7.87, 7.95], [-10.04, -5.54, 8.43], [-10.38, -0.06, 9.01], [-8.31, -2.19, 9.18], [-13.06, -8.07, 9.83], [-8.31, -10.22, 10.82], [-12.47, -3.22, 11.33], [-10.38, -5.24, 11.71], [-10.44, -0.43, 12.41], [-10.41, -9.89, 12.95], [-12.49, -6.96, 13.1], [-10.41, -4.0, 14.18], [-8.32, -1.08, 14.33], [-12.49, -10.55, 14.9], [-12.49, -5.65, 15.49], [-10.41, -7.71, 15.83], [-10.41, -0.87, 16.48], [-10.41, -3.05, 17.45], [-10.41, -8.34, 18.1], [-12.49, -10.41, 18.44], [-8.32, -5.51, 19.03], [-12.49, -2.84, 19.6], [-10.41, -12.05, 19.75], [-12.49, -9.09, 20.83], [-10.41, -6.16, 20.98], [-10.41, -3.5, 21.56], [-10.41, -10.74, 22.14], [-8.32, -0.66, 22.48], [-12.49, -5.96, 23.14], [-8.32, -8.14, 24.1], [-12.49, -1.3, 24.76], [-10.41, -3.36, 25.1], [-10.41, -10.6, 25.69], [-10.41, -7.93, 26.26], [-12.49, -5.0, 26.41], [-10.41, -2.04, 27.49], [-8.32, -11.25, 27.64], [-12.45, -8.58, 28.15], [-12.43, -3.73, 28.84], [-10.33, -5.8, 29.2], [-10.25, -11.08, 29.83], [-9.25, -1.6, 30.92], [-10.96, -6.54, 31.33], [-13.07, -9.17, 31.38], [-8.53, -3.65, 32.0], [-11.42, -0.81, 32.49], [-11.15, -9.67, 33.32], [-8.3, -11.64, 7.22], [-6.77, -7.87, 7.95], [-5.88, -5.54, 8.43], [-6.22, -0.06, 9.01], [-4.15, -2.19, 9.18], [-8.9, -8.07, 9.83], [-4.15, -10.22, 10.82], [-8.31, -3.22, 11.33], [-6.22, -5.24, 11.71], [-6.28, -0.43, 12.41], [-6.24, -9.89, 12.95], [-8.32, -6.96, 13.1], [-6.24, -4.0, 14.18], [-4.16, -1.08, 14.33], [-8.32, -10.55, 14.9], [-8.32, -5.65, 15.49], [-6.24, -7.71, 15.83], [-6.24, -0.87, 16.48], [-6.24, -3.05, 17.45], [-6.24, -8.34, 18.1], [-8.32, -10.41, 18.44], [-4.16, -5.51, 19.03], [-8.32, -2.84, 19.6], [-6.24, -12.05, 19.75], [-8.32, -9.09, 20.83], [-6.24, -6.16, 20.98], [-6.24, -3.5, 21.56], [-6.24, -10.74, 22.14], [-4.16, -0.66, 22.48], [-8.32, -5.96, 23.14], [-4.16, -8.14, 24.1], [-8.32, -1.3, 24.76], [-6.24, -3.36, 25.1], [-6.24, -10.6, 25.69], [-6.24, -7.93, 26.26], [-8.32, -5.0, 26.41], [-6.24, -2.04, 27.49], [-4.16, -11.25, 27.64], [-8.3, -8.58, 28.18], [-8.3, -3.71, 28.88], [-6.23, -5.73, 29.17], [-6.33, -11.75, 29.6], [-5.46, -1.01, 30.87], [-6.3, -6.32, 31.42], [-9.09, -8.29, 32.29], [-4.56, -3.4, 32.79], [-6.87, -2.04, 33.42], [-6.59, -10.38, 31.45], [-4.14, -11.64, 7.22], [-15.09, -7.87, 7.95], [-14.2, -5.54, 8.43], [-2.05, -0.06, 9.01], [-12.47, -2.19, 9.18], [-4.73, -8.07, 9.83], [-12.47, -10.22, 10.82], [-4.15, -3.22, 11.33], [-2.06, -5.24, 11.71], [-2.12, -0.43, 12.41], [-14.57, -9.89, 12.95], [-4.16, -6.96, 13.1], [-2.08, -4.0, 14.18], [-12.49, -1.08, 14.33], [-4.16, -10.55, 14.9], [-4.16, -5.65, 15.49], [-14.57, -7.71, 15.83], [-2.08, -0.87, 16.48], [-2.08, -3.05, 17.45], [-14.57, -8.34, 18.1], [-4.16, -10.41, 18.44], [-12.49, -5.51, 19.03], [-4.16, -2.84, 19.6], [-14.57, -12.05, 19.75], [-4.16, -9.09, 20.83], [-14.57, -6.16, 20.98], [-2.08, -3.5, 21.56], [-14.57, -10.74, 22.14], [-12.49, -0.66, 22.48], [-4.16, -5.96, 23.14], [-12.49, -8.14, 24.1], [-4.16, -1.3, 24.76], [-2.08, -3.36, 25.1], [-14.57, -10.6, 25.69], [-14.57, -7.93, 26.26], [-4.16, -5.0, 26.41], [-2.08, -2.04, 27.49], [-12.49, -11.25, 27.64], [-4.21, -8.59, 28.22], [-4.19, -3.71, 28.84], [-2.06, -5.76, 29.29], [-14.59, -11.22, 29.72], [-1.24, -2.03, 31.06], [-14.59, -6.63, 31.48], [-4.4, -8.52, 31.53], [-12.38, -3.42, 32.46], [-3.34, -0.96, 32.79], [-14.95, -9.73, 33.23], [-7.53, -8.82, 53.26], [-9.59, -5.81, 53.26], [-10.57, -8.73, 51.42], [-14.87, -11.97, 51.42], [-10.64, -4.28, 51.57], [-4.4, -8.89, 51.49], [-12.73, -5.74, 51.49], [-9.64, -5.74, 49.7], [-7.49, -8.89, 49.7], [-13.73, -8.89, 49.64], [-11.71, -11.81, 49.64], [-4.41, -8.82, 47.82], [-12.71, -5.81, 47.81], [-12.72, -10.35, 47.81], [-10.65, -8.89, 47.81], [-14.79, -11.81, 47.82], [-11.69, -11.82, 46.01], [-13.76, -8.88, 46.01], [-7.51, -8.88, 45.93], [-9.61, -5.75, 45.93], [-10.65, -8.82, 44.12], [-14.79, -11.88, 44.12], [-10.64, -4.28, 44.12], [-4.41, -8.89, 44.12], [-12.71, -5.74, 44.13], [-9.61, -5.75, 42.32], [-7.51, -8.88, 42.32], [-13.75, -8.88, 42.24], [-11.69, -11.82, 42.24], [-4.52, -8.86, 40.43], [-12.56, -5.7, 40.22], [-12.72, -10.34, 40.47], [-10.67, -8.86, 40.43], [-14.79, -11.83, 40.5], [-11.73, -11.78, 38.58], [-13.8, -8.83, 38.7], [-7.86, -9.06, 38.25], [-9.5, -5.65, 38.05], [-10.94, -8.62, 36.83], [-15.06, -11.68, 37.1], [-10.54, -4.27, 36.06], [-4.41, -8.97, 36.93], [-12.75, -5.73, 36.15], [-8.89, -6.86, 34.43], [-5.73, -8.27, 33.77], [-11.69, -2.75, 53.26], [-5.43, -11.88, 53.26], [-2.25, -2.66, 51.42], [-6.54, -5.9, 51.42], [-6.48, -10.35, 51.57], [-8.56, -2.82, 51.49], [-8.57, -11.8, 51.49], [-5.48, -11.81, 49.7], [-11.65, -2.82, 49.7], [-5.41, -2.82, 49.64], [-3.38, -5.74, 49.64], [-8.57, -2.75, 47.82], [-8.55, -11.88, 47.81], [-4.4, -4.28, 47.81], [-2.33, -2.82, 47.81], [-6.46, -5.74, 47.82], [-3.36, -5.75, 46.01], [-5.43, -2.81, 46.01], [-11.67, -2.81, 45.93], [-5.44, -11.82, 45.93], [-2.33, -2.75, 44.12], [-6.47, -5.81, 44.12], [-6.48, -10.35, 44.12], [-8.57, -2.82, 44.12], [-8.54, -11.81, 44.13], [-5.44, -11.82, 42.32], [-11.68, -2.81, 42.32], [-5.43, -2.81, 42.24], [-3.36, -5.75, 42.24], [-8.63, -2.81, 40.36], [-8.54, -11.88, 40.46], [-4.38, -4.28, 40.46], [-2.3, -2.82, 40.41], [-6.45, -5.76, 40.42], [-3.32, -5.77, 38.66], [-5.41, -2.84, 38.62], [-11.53, -2.74, 37.99], [-5.89, -12.11, 38.2], [-2.37, -2.99, 36.71], [-6.31, -6.21, 36.91], [-6.57, -10.38, 36.35], [-7.23, -3.29, 35.64], [-4.79, -0.26, 34.97], [-0.95, -0.54, 34.56], [-9.74, -1.18, 34.48]], "relaxed_positions_A": [[-12.47, -11.64, 7.22], [-10.93, -7.87, 7.95], [-10.04, -5.54, 8.43], [-10.38, -0.06, 9.01], [-8.31, -2.19, 9.18], [-13.06, -8.07, 9.83], [-8.31, -10.22, 10.82], [-12.47, -3.22, 11.33], [-10.38, -5.24, 11.71], [-10.44, -0.43, 12.41], [-10.41, -9.89, 12.95], [-12.49, -6.96, 13.1], [-10.41, -4.0, 14.18], [-8.32, -1.08, 14.33], [-12.49, -10.55, 14.9], [-12.49, -5.65, 15.49], [-10.41, -7.71, 15.83], [-10.41, -0.87, 16.48], [-10.41, -3.05, 17.45], [-10.41, -8.34, 18.1], [-12.49, -10.41, 18.44], [-8.32, -5.51, 19.03], [-12.49, -2.84, 19.6], [-10.41, -12.05, 19.75], [-12.49, -9.09, 20.83], [-10.41, -6.16, 20.98], [-10.41, -3.5, 21.56], [-10.41, -10.74, 22.14], [-8.32, -0.66, 22.48], [-12.49, -5.96, 23.14], [-8.32, -8.14, 24.1], [-12.49, -1.3, 24.76], [-10.41, -3.36, 25.1], [-10.41, -10.6, 25.69], [-10.41, -7.93, 26.26], [-12.49, -5.0, 26.41], [-10.41, -2.04, 27.49], [-8.32, -11.25, 27.64], [-12.46, -8.57, 28.16], [-12.44, -3.73, 28.8], [-10.34, -5.81, 29.16], [-10.25, -11.06, 29.82], [-9.31, -1.61, 30.95], [-11.01, -6.5, 31.31], [-13.18, -9.1, 31.37], [-8.56, -3.67, 32.06], [-11.46, -0.86, 32.55], [-11.23, -9.74, 33.23], [-8.3, -11.64, 7.22], [-6.77, -7.87, 7.95], [-5.88, -5.54, 8.43], [-6.22, -0.06, 9.01], [-4.15, -2.19, 9.18], [-8.9, -8.07, 9.83], [-4.15, -10.22, 10.82], [-8.31, -3.22, 11.33], [-6.22, -5.24, 11.71], [-6.28, -0.43, 12.41], [-6.24, -9.89, 12.95], [-8.32, -6.96, 13.1], [-6.24, -4.0, 14.18], [-4.16, -1.08, 14.33], [-8.32, -10.55, 14.9], [-8.32, -5.65, 15.49], [-6.24, -7.71, 15.83], [-6.24, -0.87, 16.48], [-6.24, -3.05, 17.45], [-6.24, -8.34, 18.1], [-8.32, -10.41, 18.44], [-4.16, -5.51, 19.03], [-8.32, -2.84, 19.6], [-6.24, -12.05, 19.75], [-8.32, -9.09, 20.83], [-6.24, -6.16, 20.98], [-6.24, -3.5, 21.56], [-6.24, -10.74, 22.14], [-4.16, -0.66, 22.48], [-8.32, -5.96, 23.14], [-4.16, -8.14, 24.1], [-8.32, -1.3, 24.76], [-6.24, -3.36, 25.1], [-6.24, -10.6, 25.69], [-6.24, -7.93, 26.26], [-8.32, -5.0, 26.41], [-6.24, -2.04, 27.49], [-4.16, -11.25, 27.64], [-8.3, -8.58, 28.19], [-8.32, -3.69, 28.83], [-6.22, -5.72, 29.18], [-6.3, -11.75, 29.62], [-5.51, -1.02, 30.84], [-6.39, -6.21, 31.44], [-9.19, -8.3, 32.21], [-4.57, -3.37, 32.91], [-6.92, -2.03, 33.46], [-6.51, -10.37, 31.48], [-4.14, -11.64, 7.22], [-15.09, -7.87, 7.95], [-14.2, -5.54, 8.43], [-2.05, -0.06, 9.01], [-12.47, -2.19, 9.18], [-4.73, -8.07, 9.83], [-12.47, -10.22, 10.82], [-4.15, -3.22, 11.33], [-2.06, -5.24, 11.71], [-2.12, -0.43, 12.41], [-14.57, -9.89, 12.95], [-4.16, -6.96, 13.1], [-2.08, -4.0, 14.18], [-12.49, -1.08, 14.33], [-4.16, -10.55, 14.9], [-4.16, -5.65, 15.49], [-14.57, -7.71, 15.83], [-2.08, -0.87, 16.48], [-2.08, -3.05, 17.45], [-14.57, -8.34, 18.1], [-4.16, -10.41, 18.44], [-12.49, -5.51, 19.03], [-4.16, -2.84, 19.6], [-14.57, -12.05, 19.75], [-4.16, -9.09, 20.83], [-14.57, -6.16, 20.98], [-2.08, -3.5, 21.56], [-14.57, -10.74, 22.14], [-12.49, -0.66, 22.48], [-4.16, -5.96, 23.14], [-12.49, -8.14, 24.1], [-4.16, -1.3, 24.76], [-2.08, -3.36, 25.1], [-14.57, -10.6, 25.69], [-14.57, -7.93, 26.26], [-4.16, -5.0, 26.41], [-2.08, -2.04, 27.49], [-12.49, -11.25, 27.64], [-4.19, -8.59, 28.24], [-4.19, -3.68, 28.82], [-2.09, -5.75, 29.23], [-14.54, -11.22, 29.74], [-1.26, -2.1, 31.14], [-14.66, -6.49, 31.46], [-4.45, -8.39, 31.59], [-12.43, -3.43, 32.64], [-3.4, -0.93, 32.78], [-15.04, -9.62, 33.24], [-7.53, -8.83, 53.19], [-9.6, -5.82, 53.19], [-10.58, -8.74, 51.35], [-14.88, -11.98, 51.35], [-10.65, -4.29, 51.5], [-4.4, -8.9, 51.42], [-12.74, -5.74, 51.43], [-9.65, -5.75, 49.63], [-7.5, -8.9, 49.63], [-13.74, -8.9, 49.57], [-11.71, -11.82, 49.57], [-4.42, -8.83, 47.75], [-12.72, -5.82, 47.74], [-12.73, -10.36, 47.74], [-10.66, -8.9, 47.74], [-14.79, -11.82, 47.75], [-11.69, -11.83, 45.94], [-13.76, -8.89, 45.94], [-7.52, -8.89, 45.86], [-9.61, -5.76, 45.86], [-10.66, -8.83, 44.06], [-14.8, -11.89, 44.05], [-10.65, -4.29, 44.05], [-4.42, -8.9, 44.05], [-12.71, -5.75, 44.06], [-9.61, -5.76, 42.25], [-7.52, -8.89, 42.25], [-13.76, -8.89, 42.17], [-11.69, -11.83, 42.17], [-4.53, -8.87, 40.35], [-12.56, -5.7, 40.13], [-12.73, -10.35, 40.4], [-10.67, -8.87, 40.38], [-14.79, -11.84, 40.47], [-11.74, -11.81, 38.53], [-13.8, -8.83, 38.65], [-7.8, -9.02, 38.27], [-9.49, -5.65, 38.01], [-10.88, -8.68, 36.79], [-15.08, -11.68, 37.09], [-10.53, -4.27, 36.02], [-4.38, -8.94, 36.88], [-12.72, -5.77, 36.16], [-9.0, -6.91, 34.39], [-5.84, -8.24, 33.81], [-11.7, -2.76, 53.19], [-5.43, -11.89, 53.19], [-2.26, -2.67, 51.35], [-6.55, -5.91, 51.35], [-6.49, -10.36, 51.5], [-8.56, -2.83, 51.42], [-8.58, -11.81, 51.43], [-5.48, -11.82, 49.63], [-11.66, -2.83, 49.63], [-5.42, -2.83, 49.57], [-3.39, -5.75, 49.57], [-8.58, -2.76, 47.75], [-8.56, -11.89, 47.74], [-4.4, -4.29, 47.74], [-2.34, -2.83, 47.74], [-6.47, -5.75, 47.75], [-3.37, -5.76, 45.94], [-5.44, -2.82, 45.94], [-11.68, -2.82, 45.86], [-5.45, -11.83, 45.86], [-2.33, -2.76, 44.06], [-6.47, -5.82, 44.05], [-6.49, -10.36, 44.05], [-8.58, -2.83, 44.05], [-8.55, -11.82, 44.06], [-5.45, -11.83, 42.25], [-11.68, -2.82, 42.25], [-5.43, -2.82, 42.17], [-3.37, -5.76, 42.17], [-8.64, -2.82, 40.26], [-8.54, -11.88, 40.38], [-4.38, -4.29, 40.38], [-2.31, -2.83, 40.36], [-6.46, -5.77, 40.37], [-3.32, -5.79, 38.6], [-5.41, -2.84, 38.56], [-11.53, -2.76, 37.96], [-5.86, -12.07, 38.19], [-2.35, -2.98, 36.66], [-6.31, -6.19, 36.83], [-6.55, -10.36, 36.32], [-7.32, -3.24, 35.71], [-4.78, -0.18, 35.02], [-1.03, -0.48, 34.59], [-9.74, -1.13, 34.52]], "largest_force_eV_per_A": 0.055}, "notes_on_the_results": {"warnings": ["Cs₂PbCl₆'s bare levels, and so the dipole, are those of its partly filled plane, and may be far from a real surface's. So may the line-up, where the crystals hardly bond.", "In r²SCAN's narrower gaps the two crystals' bands overlap, so charge that passes between them may make the offsets too small.", "The joined cell has rearranged, moving an atom of Bi in BiSe₂ by 1.9 Å and an atom of Cl in Cs₂PbCl₆ by 2.6 Å, and another search could end elsewhere.", "The crystals have begun to react or mix, and the values include that. These atoms have lost at least half of their shortest bonds to their own crystal, and are bonded to the other: 5 Cl of Cs₂PbCl₆ (from Pb to Bi).", "Alone, the slab of BiSe₂ has rearranged, moving an atom of Se by 2.5 Å. Its bare levels are that slab's, and the work is measured against it.", "The comparison with measurements had no search of the whole zone, and took every spin–orbit shift from r²SCAN, so it doesn't test how the edges of BiSe₂ and Cs₂PbCl₆ are found here."]}, "run_times": ["structure search with the learned potential PET-MAD and D3 (234 atoms): 736 s on 16 vCPUs (AMD EPYC).", "r²SCAN+rVV10 potentials and edges of a bulk crystal in our DFT code, 2 runs (9 to 12 atoms): 6 to 14 s each on 16 vCPUs (AMD EPYC).", "HSE06 band edges of a bulk crystal in our DFT code, 2 runs (9 to 12 atoms): 15 to 17 s each on 16 vCPUs (AMD EPYC, Intel Xeon).", "r²SCAN+rVV10 relaxation of a slab in our DFT code, 3 runs (90 to 234 atoms): 109 to 2,085 s each on 16 vCPUs (AMD EPYC, Intel Xeon).", "r²SCAN+rVV10 single point of a slab in our DFT code, 3 runs (90 to 234 atoms): 44 to 651 s each on 16 vCPUs (AMD EPYC).", "HSE06 band edges of BiSe₂, at listed points and over the zone, in our DFT code (12 atoms): 23 s on 16 vCPUs (AMD EPYC).", "HSE06 band edges of BiSe₂ over the zone, without and with spin–orbit coupling, each started from r²SCAN, in our DFT code (12 atoms): 514 s on 16 vCPUs (Intel Xeon).", "HSE06 band edges of Cs₂PbCl₆, at listed points and over the zone, in our DFT code (9 atoms): 24 s on 16 vCPUs (Intel Xeon).", "HSE06 band edges of Cs₂PbCl₆ over the zone, without and with spin–orbit coupling, each started from r²SCAN, in our DFT code (9 atoms): 201 s on 16 vCPUs (Intel Xeon)."]}